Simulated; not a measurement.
{"formula": "CaMo6Te8", "space_group": "R-3", "property": "plasma frequency and Fermi velocity", "method": {"name": "r²SCAN+rVV10", "program": "The DFT code and BoltzTraP2 26.3.1", "known_error": "In our tests on 28 metals, its plasma frequencies missed the measured ones by 13% in the median and were mostly too high, most of all in the magnets Fe and FeSn, at 1.7 and 2.6 times the measured."}, "notes": ["BoltzTraP2 interpolated the bands from 250 irreducible k-points. The sums over the Fermi surface are at 300 K, without spin–orbit coupling. The plasma frequency is Drude's, unscreened. All electrons are taken to have one mean free path λ, which isn't calculated. Correlations that make electrons heavier are left out."], "values": {"plasma_frequency_eV": 1.07, "rms_fermi_velocity_1e5_m_per_s": 1.52, "resistivity_times_mean_free_path_1e-16_ohm_m2": 80.0, "lowest_plasma_frequency_eV": 0.71, "highest_plasma_frequency_eV": 1.21, "resistivity_times_mean_free_path_along_best_axis_1e-16_ohm_m2": 67.4, "resistivity_times_mean_free_path_along_worst_axis_1e-16_ohm_m2": 128}, "structure": {"cell": {"a": 10.106, "c": 12.661}, "sites": [["Ca", "3a", 0, 0, 0], ["Mo", "18f", 0.0121, 0.1591, 0.4119], ["Te", "6c", 0, 0, 0.2379], ["Te", "18f", -0.0025, 0.3626, 0.2503]], "relaxed_in": "r²SCAN+rVV10", "starting_structure": "a guess, made by putting other elements into another crystal's structure, and relaxing or resizing it with learned potentials"}, "ground_state": {"method": "r²SCAN+rVV10", "program": "dft", "energy_above_hull_meV_per_atom": 27, "magnetic_order": "none"}, "notes_on_the_results": {"notes": ["The plasma frequency is 1.21 eV in the ab plane and 0.71 along c, with a root mean square of 1.07. On their own k-mesh, these sums have 0.47 states per eV and atom at the Fermi level.", "The resistivity times λ is 67.4 × 10⁻¹⁶ Ω m² in the ab plane and 128 along c, with a harmonic mean of 80.0."]}, "run_times": {"this_property": ["r²SCAN+rVV10 single point with band energies, 5 runs (15 atoms, 128 k-points): from 17 s (bands at 46 k-points) to 27 s (bands at 320 k-points) on 16 vCPUs, summing to 1.8 min.", "BoltzTraP2, band interpolation and Boltzmann transport, 3 runs (15 atoms, 3 bands): from 2 s (112 irreducible k-points) to 3 s (46 irreducible k-points) on 4 vCPUs (AMD EPYC), summing to 7 s.", "Together these used 29 vCPU-minutes."]}}